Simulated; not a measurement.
{"formula": "Pd6AuSb", "space_group": "P4/mmm", "property": "orbital make-up of the electronic states", "method": {"name": "r²SCAN, with Löwdin's projections of the states", "program": "our DFT code", "known_error": "In our tests on 61 crystals, our DFT code and VASP agreed within 0.05 eV on a centre and 1 point on a share nine times in ten, but another choice of orbitals often changes a share by 10 to 60% of itself, and typically moves a centre by 0.1 eV, or by 0.3 for an early metal's d and 0.7 for a metal's p."}, "notes": ["Our DFT code projects the states on free atoms' orbitals, made orthogonal by Löwdin's method, and our own script averages over energy, so counts and shares are approximate.", "A shell's centre is the mean energy of the middle 80% of its filled states, over all its element's atoms, and its marks are the means around their 10% and 90% points. Its count includes its share of the bonds, so a formally empty shell has one too.", "Energies are from the Fermi level, and states are counted down to −12 eV, or −17 for Sb 5s and Sb 5p. A shell may have gaps between its marks, so its centre is a mean and needn't be a level. Weight in a distant band can pull a mark far out, and the centre too.", "Densities of states are of both spins, and are converged to about 5%, except beside narrow peaks and in dips. Those at the Fermi level are averaged over about 0.1 eV, so beside a steep edge they take in its tail.", "The rest of the states lies in shells that aren't named, such as most elements' outer s, or in no orbital, as between the atoms. Most metals' empty p shells aren't projected on, so their neighbours' counts and shares take in part of that weight.", "These states are calculated without spin–orbit coupling, which would split Au 5d and Sb 5p."], "caution": "The crystal's structure or ground state is in some doubt; see the notes after the results.", "values": {"filled_shells": {"Pd 4d": {"electrons_per_atom": 9.4, "centre_eV": -2.51, "lower_mark_eV": -4.8, "upper_mark_eV": -0.7}, "Au 5d": {"electrons_per_atom": 9.7, "centre_eV": -4.13, "lower_mark_eV": -5.4, "upper_mark_eV": -1.5}, "Sb 5s": {"electrons_per_atom": 1.6, "centre_eV": -10.02, "lower_mark_eV": -11.3, "upper_mark_eV": -1.8}, "Sb 5p": {"electrons_per_atom": 3.0, "centre_eV": -4.86, "lower_mark_eV": -6.3, "upper_mark_eV": -1.8}}, "states_at_the_fermi_level_per_eV_per_atom": 0.69, "mean_states_per_eV_per_atom_in_ranges_from_the_fermi_level": {"−1.5 to 0 eV": 1.51, "−0.3 to 0 eV": 0.96, "0 to 0.3 eV": 0.5, "0 to 1.5 eV": 0.35}, "shares_at_the_fermi_level_percent": {"Pd 4d": 75, "Sb 5p": 5, "Au 5d": 4, "Sb 5s": 3, "the rest": 14}, "states_at_the_fermi_level_per_eV_per_atom_of_its_element": {"Pd 4d": 0.68, "Au 5d": 0.2, "Sb 5s": 0.14, "Sb 5p": 0.28}}, "structure": {"cell": {"a": 5.624, "c": 4.005}, "sites": [["Pd", "2e", 0, 0.5, 0.5], ["Pd", "4j", 0.252, 0.252, 0], ["Au", "1b", 0, 0, 0.5], ["Sb", "1d", 0.5, 0.5, 0.5]], "relaxed_in": "r²SCAN", "starting_structure": "a guess, made by putting other elements into another crystal's structure, and relaxing or resizing it with learned potentials"}, "ground_state": {"method": "r²SCAN", "program": "our DFT code", "energy_above_hull_meV_per_atom": 11, "magnetic_order": "none"}, "notes_on_the_results": {"notes": ["Within 1.5 eV of the Fermi level the density of states, per eV and atom and averaged over about 0.1 eV, is highest (2.30) at the lower end of that range. Within 1.5 eV of the Fermi level it is lowest (0.23) at +1.45 eV.", "The remaining notes are on the crystal's structure and ground state.", "Learned potentials relaxed some other structures of this formula and put them higher, and DFT didn't calculate them, so one may still be lower."]}, "run_times": {"this_property": ["Our DFT code, r²SCAN single point with density of states (8 atoms, 441 k-points, 2,304-point k-mesh for the density of states): 17 s on 16 vCPUs (AMD EPYC)."]}}